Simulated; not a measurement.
{"property": "nucleation of a metal on a surface: a small cluster, flat against heaped", "metal": "Nb", "atoms": 5, "substrate": "bare β-Si₃N₄(0001)", "series": ["Nb clusters on bare β-Si₃N₄(0001), by the number of atoms", "Clusters of 5 atoms on bare β-Si₃N₄(0001), by the metal", "Clusters of 5 Nb atoms, by the substrate"], "slab": "The slab was cut from the bulk crystal, with five atomic planes. Its lowest layers are held at the bulk's places, and their cut bonds are capped with H. Its top was annealed with the learned potential PET-MAD-S 1.6, and r²SCAN+rVV10 then chose among several forms. Its cell has 123 atoms. This is the cleaved face, whose threefold Si and twofold N atoms have states in the gap. The crystal's own narrow channels run straight through the slab, to its held back. So a structure in which the slab's atoms have moved far can count some of that gain as binding.", "method": "Plane-wave PAW DFT, with a dipole correction, a 2×2 k-mesh and 0.03 eV of Gaussian smearing, from which the energies are extrapolated to none. r²SCAN+rVV10 (cutoff 510 eV) chose the structures. PBEsol (510 eV) and rev-vdW-DF2 (510 eV) relaxed those again wherever they give a value, with no wider search. All are on r²SCAN+rVV10's lattice. In the DFT code each final energy had a search for lower electronic states with collinear spins, which doesn't try every magnetic order. There is no spin–orbit, zero-point or thermal term, and no vibrations were calculated. The free atom is in each method's lowest state, which needn't be the real atom's.", "search": "The learned potentials PET-MAD-S v1.6.0 and PET-OMat-S v1.0.0 (with D3) and a third one relaxed 530 random, grown and altered starts, and any that split or came within 4.3 Å of its periodic image was dropped. r²SCAN+rVV10 at 450 eV on a 1×1 k-mesh shifted off Γ began to relax 22 of their low structures, and went on with 3, of which 2 had the full settings. A potential also chose some of the relaxations' steps, but every structure here ends on DFT's own forces (at most 0.06 eV/Å, or 0.08 in the other relaxed methods).", "definitions": "A cluster is heaped if an atom sits on top of others, or stands over 1.2 Å above one and clearly further from the slab, so an upright one counts. Any other is called flat, and can be tilted, puckered or even three-dimensional. Either may be a saddle. One under which a bond of the slab has parted counts apart, as reacted. Reactions, alloying and defects weren't searched for. But for their difference, the energies are of the lower of flat and heaped, and a positive binding is a gain.", "known_errors": "This method missed our own marks against measurements. In r²SCAN+rVV10, dimers' binding on metals had a median error of 47% (0.09 eV; always guessing the measured median gives 34%), too strong in 6 of 14, with the right sign in 10 of 11 changes over 0.1 eV. Lone atoms' binding, nearly all on metals, had a median error of 26% (0.53 eV; always guessing the measured median gives 15%), too strong in 21 of 26, with the right sign in 48 of 62 changes over 0.1 eV. Whether the flat cluster of six is the lower gave the observed wetting in 50 of 59 pairs, and wrongly said 'wets' in 9 and 'does not wet' in 0, while guessing that metals alone are wetted gets 50. No nitride, silica or passivated face was among these. A search of twice the effort from another seed, on 25 random pairs of this sort, ended over 0.1 eV lower for 8 of 129 structures and as much higher for 1 (by at most 1.2 eV, or 11% of that one's binding against free atoms). It found 6 forms that the first hadn't, and missed 3. With a denser mesh (and a metal one layer thicker) or a wider sheet, the binding per atom of 12 clusters of four against free atoms moved by at most 0.09 eV (2%). Heaped less flat moved by at most 0.11 eV (10% of its mean size), but for one case whose new search missed the lowest heap, by 2.0 eV.", "doubts": ["Some of these results are doubtful; see the notes after them."], "note": "Its flat form's atoms differ in height by 1.0 Å, so that form isn't a level layer. Its heaped form reaches 1.4 Å deeper than the flat one, into the surface or a hollow of it, and so isn't a mound on top.", "energies_eV": {"heaped less flat, for the whole cluster (positive if flat is lower)": {"r²SCAN+rVV10": 0.54}, "binding per atom, against lone adatoms": {"r²SCAN+rVV10": -0.41, "PBEsol": -0.33, "rev-vdW-DF2": -0.34}, "binding of the last atom, against a lone adatom": {"r²SCAN+rVV10": -0.78, "PBEsol": -1.11, "rev-vdW-DF2": -0.91}, "energy per atom over the bulk metal": {"r²SCAN+rVV10": 0.21, "PBEsol": 0.31, "rev-vdW-DF2": 0.27}, "binding per atom, against free atoms": {"r²SCAN+rVV10": 6.55, "PBEsol": 7.39, "rev-vdW-DF2": 7.08}, "binding against two clusters, of 3 and 2 atoms": {"r²SCAN+rVV10": -0.02}}, "agreement_on_the_sign": {"binding per atom, against lone adatoms": "all 3 methods agree"}, "changes_of_form": ["In PBEsol the heaped cluster reacted with the surface.", "In rev-vdW-DF2 the heaped cluster reacted with the surface."], "structures_in_r²SCAN+rVV10": {"surface_cell_ang": [[13.16, 0.0], [-6.58, 11.4]], "flat": {"shape": "three-dimensional", "raised_atoms": 0, "distances_between_neighbours_ang": [2.32, 2.49, 2.72, 3.01], "each_atom's_nearest_in_the_slab_ang": ["N 1.96", "N 2.02, N 2.12", "N 2.11, N 2.25, N 2.32", "N 2.16", "N 2.07, N 2.14"], "heights_over_the_clean_slab's_highest_atom_but_H_ang": [1.36, 0.6, 0.52, 1.49, 0.81], "largest_move_of_a_slab_atom_but_H_ang": 0.58, "bader_charge_e": 4.38, "atoms'_Hirshfeld_moments_muB": [0.2, 1.4, 0.2, 0.1, 0.8], "moment_of_the_cell_muB": 3.0, "highest_filled_and_lowest_empty_level_on_the_mesh_from_the_vacuum_eV": [-4.04, -3.55], "binding_within_the_cluster_lifted_off_and_frozen_eV": 8.55, "binding_of_that_frozen_cluster_to_the_slab_eV": 24.2, "distance_to_its_periodic_image_ang": 6.9, "atoms_from_its_middle_ang": ["Nb 2.05 -0.47 0.40", "Nb 3.34 -3.08 -0.36", "Nb 0.54 1.33 -0.43", "Nb -1.92 0.74 0.54", "Nb -4.00 1.49 -0.15"], "nearest_slab_atoms_ang": ["N 2.95 -0.16 -1.31", "N 1.65 -3.71 -1.27", "N -3.62 3.24 -1.19", "N -0.98 0.16 -1.32", "N 5.15 -3.68 -1.27", "N -5.13 0.00 -1.20", "N 1.02 1.20 -2.63", "N 1.25 3.41 -1.17", "Si -6.14 1.37 -1.29", "Si 4.33 -5.20 -1.17", "Si -2.11 -1.16 -1.12", "Si 0.71 -2.23 -1.14", "Si -0.73 0.97 -2.79", "Si -1.92 3.06 -1.07", "Si 4.64 -0.61 -1.08", "Si 1.78 2.78 -2.68", "Si 2.03 -0.22 -2.75", "N -5.70 2.26 -2.73", "N -1.40 2.53 -2.69", "N 3.44 -5.27 -2.70", "Si 1.77 -4.84 -2.60", "Si -4.57 3.57 -2.59", "Si 5.87 -2.85 -2.59"]}, "heaped": {"shape": "three-dimensional", "raised_atoms": 1, "distances_between_neighbours_ang": [2.34, 2.36, 2.89, 3.15], "each_atom's_nearest_in_the_slab_ang": ["N 2.01", "N 2.05, N 2.07", "N 2.23, N 2.31, N 2.38", "N 2.13", "N 2.26, N 2.28, N 2.35, N 2.46, N 2.47, N 2.52"], "heights_over_the_clean_slab's_highest_atom_but_H_ang": [1.35, 0.6, 0.62, 1.29, -0.84], "largest_move_of_a_slab_atom_but_H_ang": 0.6, "bader_charge_e": 5.07, "atoms'_Hirshfeld_moments_muB": [0.0, 1.1, 0.2, 0.0, 0.3], "moment_of_the_cell_muB": 1.0, "highest_filled_and_lowest_empty_level_on_the_mesh_from_the_vacuum_eV": [-3.77, -3.3], "binding_within_the_cluster_lifted_off_and_frozen_eV": 8.83, "binding_of_that_frozen_cluster_to_the_slab_eV": 23.38, "distance_to_its_periodic_image_ang": 7.4, "atoms_from_its_middle_ang": ["Nb 1.87 -0.32 0.74", "Nb 3.42 -2.96 -0.01", "Nb 0.40 1.34 0.02", "Nb -2.37 0.82 0.69", "Nb -3.32 1.13 -1.44"], "nearest_slab_atoms_ang": ["N 2.98 -0.37 -0.93", "N 1.72 -3.65 -0.93", "N 5.13 -3.64 -0.94", "N -1.23 0.17 -0.99", "N -3.49 3.31 -0.90", "N -5.19 -0.07 -0.94", "N 1.05 1.16 -2.19", "N 1.21 3.41 -0.81", "N -3.11 -1.18 -2.24", "N -1.44 2.45 -2.33", "Si 4.32 -5.16 -0.78", "Si -2.18 -1.32 -0.62", "N -5.44 2.17 -2.31", "Si -1.81 3.19 -0.65", "Si -0.66 0.91 -2.42", "Si 0.71 -2.23 -0.79", "Si 4.68 -0.67 -0.72", "Si -4.89 -1.14 -2.24", "Si -4.46 3.69 -2.22", "Si -6.23 1.20 -1.10", "Si 1.81 2.75 -2.27", "Si 2.08 -0.26 -2.36", "N 3.47 -5.27 -2.34", "Si 1.81 -4.81 -2.24", "N -5.27 -0.27 -3.75", "N -3.56 3.52 -3.75", "Si 5.88 -2.87 -2.27", "N -1.16 0.08 -3.81"]}}, "lone_adatom": {"binding_against_the_free_atom_eV": {"r²SCAN+rVV10": 6.96, "PBEsol": 7.72, "rev-vdW-DF2": 7.42}, "in_r²SCAN+rVV10": {"each_atom's_nearest_in_the_slab_ang": ["N 2.06, N 2.08, N 2.23"], "heights_over_the_clean_slab's_highest_atom_but_H_ang": [0.44], "largest_move_of_a_slab_atom_but_H_ang": 0.49, "bader_charge_e": 1.7, "atoms'_Hirshfeld_moments_muB": [1.0], "moment_of_the_cell_muB": 1.0, "highest_filled_and_lowest_empty_level_on_the_mesh_from_the_vacuum_eV": [-5.45, -4.26]}}, "free_atom's_unpaired_electrons": {"r²SCAN+rVV10": 5.0, "PBEsol": 5.0, "rev-vdW-DF2": 5.0, "HSE06+D3(BJ)": 5.0}, "bulk_metal_cohesive_energy_eV": {"r²SCAN+rVV10": 6.76, "PBEsol": 7.7, "rev-vdW-DF2": 7.34}, "clean_slab_in_r²SCAN+rVV10": {"band_edges_from_the_vacuum_on_a_3x3_mesh_through_Gamma_eV": [-6.19, -3.34]}, "other_runs": "Those of the lone adatom, the clean slab and the other references are in this pair's record of two atoms, and each smaller cluster's in its own.", "notes_on_the_results": {"doubts": ["An atom of the heaped cluster of 4 lies 0.9 Å below the slab's highest atom but H, and so in the surface or a hollow of it.", "An atom of the heaped cluster lies 0.8 Å below the slab's highest atom but H, and so in the surface or a hollow of it.", "The lowest cluster of 2 lies at another depth than this size's, by over 1.5 Å. So a binding that counts from such a one includes a change of place, and can be large and of either sign.", "With 1 Nb a reacted structure lies lower in r²SCAN+rVV10, so the intact ones that the energies use are only metastable.", "The program questioned the state or energy of the free atom in PBEsol (fractionally_occupied_shell) and the free atom in rev-vdW-DF2 (fractionally_occupied_shell)."]}, "run_times": ["relaxations with a learned potential, and not DFT, 5 runs (128 atoms): 1 to 26 s each on one shared H100.", "search for a cluster's structures on the learned potential PET-MAD-S v1.6.0 (128 atoms): 1,039 s on 8 vCPUs (Intel Xeon).", "search for a cluster's structures on the learned potential PET-OMat-S v1.0.0 (128 atoms): 934 s on 8 vCPUs (AMD EPYC).", "r²SCAN+rVV10 points of a first look at a cluster, in the DFT code, 9 runs (128 atoms): 14 to 25 s each on one H100.", "r²SCAN+rVV10 points of a first look at a cluster (first steps chosen on PET-MAD-S v1.6.0, corrected to them), in the DFT code, 7 runs (128 atoms): 26 to 38 s each on one H100.", "r²SCAN+rVV10 points of a first look at a cluster (first steps chosen on PET-OMat-S v1.0.0, corrected to them), in the DFT code, 6 runs (128 atoms): 22 to 26 s each on one H100.", "r²SCAN+rVV10 points that relax a cluster (first steps chosen on PET-MAD-S v1.6.0, corrected to them), in the DFT code, 3 runs (128 atoms): 33 to 45 s each on one H100.", "r²SCAN+rVV10 points that relax a cluster, with the search for lower states (first steps chosen on PET-MAD-S v1.6.0, corrected to them), in the DFT code, 2 runs (128 atoms): 54 to 56 s each on one H100.", "PBEsol points that relax a cluster, with the search for lower states (first steps chosen on PET-MAD-S v1.6.0, corrected to them), in the DFT code, 2 runs (128 atoms): 47 to 49 s each on one H100.", "rev-vdW-DF2 points that relax a cluster, with the search for lower states (first steps chosen on PET-MAD-S v1.6.0, corrected to them), in the DFT code, 2 runs (128 atoms): 44 to 73 s each on one H100.", "r²SCAN+rVV10 single points of a cluster lifted off its slab, with the search for lower states, in the DFT code, 2 runs (5 atoms): 29 to 33 s each on one H100."]}